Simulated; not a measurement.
{"formula": "Sr7Ag2Al6F34", "space_group": "C2/m", "property": "Bader charges", "method": {"name": "r²SCAN, with Bader's analysis of the density", "program": "our DFT code", "known_error": "In our tests on over 100 crystals, our DFT code's and VASP's mean charges of an element differed by 0.01 e in the median, and by about 0.3 e at most, in perchlorates, where our DFT code's match a calculation with all the electrons."}, "notes": ["Sites are numbered by element in the order of the structure's list, and are given only where an element's atoms differ by 0.05 e or more.", "A Bader charge is not an oxidation state: in a salt it's usually smaller, and in an alloy it also counts how the atoms share the space.", "Our own script averages the atoms' charges, and gives any maximum of the density on a bond between two like atoms of a non-metal or metalloid to those atoms.", "The remaining notes are on the crystal's structure and ground state.", "r²SCAN puts Cu's and Ag's filled d levels too high, so such a compound's gap is typically 1 to 2 eV too narrow, and can close."], "structure": {"cell": {"a": 16.272, "b": 10.982, "c": 7.196, "beta": 101.68}, "sites": [["Ag", "2a", 0, 0, 0], ["Ag", "2c", 0, 0, 0.5], ["Sr", "2b", 0, 0.5, 0], ["Sr", "4i", 0.2392, 0, 0.8727], ["Sr", "8j", 0.146, 0.2045, 0.2991], ["Al", "4i", 0.3307, 0, 0.4532], ["Al", "8j", 0.1126, 0.2603, 0.7986], ["F", "4i", 0.0921, 0, 0.2827], ["F", "4i", 0.2582, 0, 0.2292], ["F", "4i", 0.3974, 0, 0.6852], ["F", "8j", 0.0028, 0.2759, 0.7957], ["F", "8j", 0.1, 0.1558, 0.604], ["F", "8j", 0.1055, 0.3849, 0.6282], ["F", "8j", 0.1227, 0.1329, 0.9623], ["F", "8j", 0.1308, 0.3678, 0.9986], ["F", "8j", 0.2234, 0.2468, 0.8107], ["F", "8j", 0.2313, 0.3846, 0.4591]], "relaxed_in": "r²SCAN", "starting_structure": "a guess, made by putting other elements into another crystal's structure, and relaxing or resizing it with learned potentials"}, "values": {"mean_charges_e": {"Ag": 0.78, "Sr": 1.76, "Al": 2.64, "F": -0.87}, "charges_of_unlike_sites_e": {"F1": -0.79, "F2": -0.88, "F3": -0.88, "F4": -0.88, "F5": -0.87, "F6": -0.9, "F7": -0.87, "F8": -0.88, "F9": -0.88, "F10": -0.88}, "mean_basin_volumes_Å3": {"Ag": 18.9, "Sr": 16.5, "Al": 3.0, "F": 13.5}}, "ground_state": {"method": "r²SCAN", "program": "our DFT code", "energy_above_hull_meV_per_atom": 2, "magnetic_order": "none"}, "run_times": {"this_property": ["Our DFT code, r²SCAN single point with Bader charges (49 atoms, 64 k-points): 29 s on 16 vCPUs (AMD EPYC)."]}}